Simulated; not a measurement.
{"material": "C2/m TaSb₂(001) on F-43m AlAs(100)", "family": "metals on semiconductors and insulators", "design": {"substrate": "AlAs", "film": "TaSb2", "fit": 1}, "method": "One abrupt interface between two stoichiometric slabs in vacuum, at 0 K, with the film strained to the substrate. Indices are on the axes of each space group's standard setting. Each crystal was relaxed beforehand in r²SCAN+rVV10 in VASP. The learned potential PET-MAD ranked its faces and endings, and with D3 chose the arrangement, and but for magnetic metals and some other magnets set the film's thinning and inner displacements and each slab's far face, which DFT holds as they are. r²SCAN+rVV10 in our DFT code (PAW, 480 eV, dipole correction) relaxed up to 6 Å on each side of the interface, and the same atoms of each slab alone, for up to three pairs of endings. The values are those of the pair with the highest work of separation less the cost of its two cuts, which is the potential's less what the bare slabs gain in DFT. Band edges are those of the unstrained bulk crystals in HSE06, plus any spin–orbit shift from r²SCAN in VASP, lined up by the atoms' potentials in each slab's middle, and followed to the interface along any field there.", "check_against_measurements": {"summary": "The barriers were compared with published measurements on 249 pairs, whatever face was measured and with a pair's two barriers related by its measured gap, and were 0.45 eV off for electrons and 0.53 for holes (root mean square), with the largest misses on wide gaps. Their differences between two substrates under one metal beat predicting none, though for electrons only narrowly without the gaps of over 5 eV, but those between two metals on one substrate didn't: they were 0.44 eV off against 0.38, though 70% of those measured at 0.2 eV or more had the right sign. The works were compared with those of 62 pairs, mostly from liquid drops on ceramics or glass and then raised by 28% (the median by which the solid metals' calculated surface energies exceed their liquids' measured surface tensions), and were 0.76 J/m² too high on average, most of all on nitrides, SiC and diamond, and their differences were worse than predicting none (1.04 against 0.54 J/m²). The dipole is unchecked. Where two metals' barriers were calculated to differ by 0.65 eV or more, the measured difference was typically a third of that, so a ranking of metals is the calculation's, and may not hold in real contacts. The 25 electron barriers that were calculated at 0.6 eV or less, with 1.5 eV or more for holes, were 0.5 eV too low on average. About a fifth of the library was added after this comparison: most of its magnets, ordered alloys and semimetals, every crystal of over 24 atoms, and those with Pr, Nd or a noble gas. Eleven electron barriers with those metals, seven of them Cr's, were then 0.77 eV off, or 0.43 without Cr on BN, which was 2.2 eV too low. Three more were stopped unfinished.", "properties": {"electron barrier": {"bar": "missed, with an error in a change of substrate of 0.63 eV, against a bar of 0.40 and 1.31 for predicting no change", "least_change_taken_as_resolved": "0.65 eV"}, "hole barrier": {"bar": "missed, with an error in a change of substrate of 0.80 eV, against a bar of 0.40 and 1.71 for predicting no change", "least_change_taken_as_resolved": "0.8 eV"}}, "failed": {"a barrier's change between two metals on one substrate": "an error of 0.44 eV, against a bar of 0.40 and 0.38 for predicting no change", "work of separation": "an error in a change of 1.04 J/m², against a bar of 0.45 and 0.54 for predicting no change"}}, "known_limit": "Against measurements of liquid metals on crystals with a gap, this method's works of separation did worse than predicting no change. They are those of ideal, clean faces, and can be many times the measured ones, above all on diamond, SiC and nitrides. Our DFT code often warns that a k-mesh, which is shifted off Γ, lacks the crystal's symmetry. For 107 bulk crystals with that warning, the HSE06 gaps were within 0.1 eV of VASP's. Its effect on the slabs is untested.", "warnings": ["Nothing tests how far the two crystals would react in time, or whether this interface could be grown. Other faces, endings or oxygen contents can give very different values."], "caution": "Some of these results are doubtful; see the notes after them.", "substrate": {"formula": "AlAs", "space_group": "F-43m", "lattice_lengths_A": [5.667, 5.667, 5.667], "face": "(100)", "cells_in_the_ending": 2, "outer_planes_before_relaxing": "Al, As₂ at 1.4 Å, Al₂ at 2.8 Å", "on_the_relaxed_bare_face": "each element's outermost atom lies at a depth of 0.0 Å for As and 0.1 Å for Al", "hse06_gap_eV": 1.98, "r2scan_rvv10_gap_without_spin_orbit_coupling_eV": 1.76, "spin_orbit_coupling_included": true, "bare_ionisation_energy_eV": 5.73, "bare_electron_affinity_eV": 3.75}, "film": {"formula": "TaSb2", "space_group": "C2/m", "lattice_lengths_A": [10.245, 3.672, 8.328], "face": "(001)", "cells_in_the_ending": 1, "outer_planes_before_relaxing": "Ta, Sb at 0.6 Å, Sb at 2.2 Å, Ta at 2.7 Å", "on_the_relaxed_bare_face": "each element's outermost atom lies at a depth of 0.0 Å for Sb and 0.1 Å for Ta", "note": "The lattice lengths are the unstrained crystal's, and the bare levels the strained film's.", "bare_work_function_eV": 3.91}, "fit": "5 cells of TaSb₂(001) on 6 of AlAs(100), with [110] along [001], in 96.4 Å² and 144 atoms; the film is strained by +5.0% and −2.4% in the plane and −0.7% along its normal", "values": {"electron_barrier_eV": 0.89, "hole_barrier_eV": 1.09, "work_of_separation_J_per_m2": 1.77, "shortest_distance_across_A": 2.6, "interface_dipole_eV": -0.73}, "standard_errors": {"work_of_separation_J_per_m2": 0.15, "electron_barrier_eV": 0.14, "hole_barrier_eV": 0.14, "interface_dipole_eV": 0.61, "shortest_distance_across_A": 0.05}, "definitions": {"electron_barrier_eV": "The substrate's conduction edge less the Fermi level.", "hole_barrier_eV": "The Fermi level less the substrate's valence edge.", "work_of_separation_J_per_m2": "The energy to part the interface into two relaxed slabs, with the film still strained.", "shortest_distance_across_A": "The shortest distance between an atom of the substrate and one of the film.", "interface_dipole_eV": "How far joining raises the film's levels against the substrate's, from where a common vacuum level puts them.", "standard_errors": "Rough allowances for tied endings, a field in a slab, charge in r²SCAN's bands or a semimetal's gap on the k-mesh. They aren't statistical, and leave out the method's own error."}, "search": ["the learned potential PET-MAD, with D3's dispersion, relaxed 96 placings of 6 pairs of endings, and has a work of separation of 1.83 J/m² for this one", "AlAs(100) is made neutral by a partly filled outer plane, and ends, before relaxing and in 2 cells of its face, in Al, As₂ at 1.4 Å, Al₂ at 2.8 Å", "TaSb₂ ends, before relaxing and in one cell of its face, in Ta, Sb at 0.6 Å, Sb at 2.2 Å, Ta at 2.7 Å"], "other_endings": ["in the same DFT with AlAs ending in As, Al₂ at 1.4 Å, As₂ at 2.8 Å, which ranks 0.01 J/m² behind: electron barrier 1.18 eV, hole barrier 0.80 eV, dipole −1.95 eV and work of separation 2.07 J/m², with a bare ionisation energy of 6.67 eV for AlAs and Ta–As nearest across (its joined cell's furthest atom, of As, moved 2.40 Å; less sure, for a field in a slab, states deep in a bare slab's gap, a rearranged joined cell and the start of a reaction or of mixing)", "in the same DFT with AlAs ending in As, Al₂ at 1.4 Å, As₂ at 2.8 Å and TaSb₂ ending in Sb, Ta at 2.0 Å, Sb at 2.5 Å, which ranks 0.31 J/m² behind: electron barrier 0.87 eV, hole barrier 1.11 eV, dipole −0.87 eV and work of separation 1.58 J/m², with a bare ionisation energy of 6.67 eV for AlAs, a bare work function of 4.69 eV for TaSb₂ and Sb–Al nearest across (its joined cell's furthest atom, of Sb, moved 1.87 Å; less sure, for states deep in a bare slab's gap, a rearranged joined cell and a rearranged bare slab)", "another pair of endings ties with the first, in this ranking or in the potential's alone, so its values could have come first"], "bonding": "shortest distance across 2.60 Å (Ta–As, the film's atom first); contacts within 1.17 times their covalent radii and 0.7 Å of both atoms' shortest: Ta–As 7.3 per nm² at 2.60–2.89 Å, Ta–Al 5.2 per nm² at 2.63–2.93 Å, Sb–Al 3.1 per nm² at 2.69–2.94 Å", "structure": {"cell_A": [[4.007, 4.007, 0.0], [-12.022, 12.022, 0.0], [0.0, 0.0, 46.08]], "symbols": "Al As As Al Al As As Al Al As As Al Al As As Al Al As As Al Al As As Al Al As As Al Al As As Al Al As As Al Al As As Al Al As As Al Al As As Al Al As As Al Al As As Al Al As As Al Al As As Al Al As As Al Al As As Al Al As As Al Al As As Al Al As As Al Sb Sb Ta Sb Sb Ta Sb Sb Ta Sb Sb Ta Sb Sb Ta Sb Sb Ta Sb Sb Ta Sb Sb Ta Sb Sb Ta Sb Sb Ta Sb Sb Ta Sb Sb Ta Sb Sb Ta Sb Sb Ta Sb Sb Ta Sb Sb Ta Sb Sb Ta Sb Sb Ta Sb Sb Ta Sb Sb Ta", "substrate_atoms": 84, "positions_from_the_learned_potential_A": [[-2.0, 6.01, 7.3], [-2.0, 3.73, 7.12], [2.0, 4.29, 7.12], [0.0, 8.01, 8.59], [-0.0, 4.0, 8.59], [-0.02, 6.01, 10.04], [0.01, 2.0, 10.04], [-2.0, 6.01, 11.45], [-2.0, 2.0, 11.45], [-2.0, 4.01, 12.87], [2.0, 4.01, 12.87], [-0.0, 0.0, 14.29], [-0.0, 4.01, 14.29], [-0.0, 6.01, 15.7], [-0.0, 2.0, 15.7], [-2.0, 6.01, 17.12], [-2.0, 2.0, 17.12], [-2.0, 4.01, 18.54], [2.0, 4.01, 18.54], [0.0, 0.01, 19.96], [-0.01, 3.98, 19.96], [-0.09, 5.97, 21.41], [-0.01, 1.99, 21.41], [2.02, 2.04, 22.81], [1.95, 5.99, 22.78], [-2.54, 3.92, 24.2], [1.83, 4.01, 24.23], [-0.44, 4.86, 24.99], [-6.01, 10.02, 7.3], [-6.01, 7.74, 7.12], [-2.0, 8.3, 7.12], [-4.01, 12.02, 8.59], [-4.01, 8.01, 8.59], [-4.02, 10.02, 10.04], [-3.99, 6.01, 10.04], [-6.01, 10.02, 11.45], [-6.01, 6.01, 11.45], [-6.01, 8.01, 12.87], [-2.0, 8.01, 12.87], [-0.0, 8.01, 14.29], [-4.01, 8.01, 14.29], [-4.01, 10.02, 15.7], [-4.01, 6.01, 15.7], [-6.01, 10.02, 17.12], [-6.01, 6.01, 17.12], [-6.01, 8.01, 18.54], [-2.0, 8.01, 18.54], [-0.0, 7.97, 19.96], [-4.01, 7.98, 19.87], [-3.98, 9.95, 21.24], [-4.01, 6.04, 21.32], [-2.12, 6.01, 22.86], [-2.02, 9.97, 22.65], [-6.27, 7.93, 24.02], [-1.8, 8.17, 24.33], [-4.04, 7.77, 24.98], [-10.02, 14.03, 7.3], [-10.02, 11.74, 7.12], [-6.01, 12.31, 7.12], [-8.01, 16.03, 8.59], [-8.01, 12.02, 8.59], [-8.03, 14.02, 10.04], [-8.0, 10.01, 10.04], [2.0, 2.0, 11.45], [-10.02, 10.02, 11.45], [-10.02, 12.02, 12.87], [-6.01, 12.02, 12.87], [-8.01, 8.01, 14.29], [-8.01, 12.02, 14.29], [-8.01, 14.03, 15.7], [-8.01, 10.02, 15.7], [-10.02, 14.03, 17.12], [-10.02, 10.02, 17.12], [-10.02, 12.02, 18.54], [-6.01, 12.02, 18.54], [-8.01, 8.05, 19.95], [-8.0, 12.07, 19.96], [-7.97, 14.06, 21.42], [-7.95, 10.07, 21.38], [-5.88, 10.04, 22.72], [-9.94, 10.06, 22.83], [-9.86, 12.09, 24.29], [-5.54, 12.03, 24.1], [-7.65, 11.19, 25.04], [1.53, 6.22, 38.96], [0.36, 1.63, 38.39], [-1.33, 2.79, 36.36], [1.41, 4.16, 35.84], [0.11, 1.51, 34.22], [1.28, 6.08, 33.66], [1.22, 4.05, 31.67], [-1.34, 2.79, 31.22], [2.64, 4.78, 29.26], [1.32, 2.09, 28.81], [-1.43, 2.67, 27.04], [1.37, 4.04, 26.77], [-8.89, 15.03, 38.96], [-10.06, 10.44, 38.39], [-7.74, 15.61, 36.36], [-9.0, 12.97, 35.84], [-10.31, 10.33, 34.22], [2.88, 2.88, 33.66], [-9.2, 12.86, 31.67], [-7.75, 15.61, 31.22], [-7.84, 13.59, 29.26], [-9.07, 10.83, 28.54], [-7.89, 15.52, 27.06], [-9.31, 12.99, 26.65], [-7.28, 11.83, 38.96], [-4.45, 11.25, 38.39], [-6.14, 12.41, 36.36], [-7.4, 9.77, 35.84], [-4.7, 11.13, 34.22], [-7.54, 11.69, 33.66], [-7.6, 9.66, 31.67], [-6.15, 12.41, 31.22], [-6.26, 10.34, 29.22], [-7.42, 7.7, 28.75], [-6.45, 12.38, 27.2], [-7.8, 8.66, 26.09], [-5.68, 8.62, 38.96], [-2.85, 8.04, 38.39], [-4.54, 9.2, 36.36], [-5.8, 6.56, 35.84], [-3.1, 7.92, 34.22], [-5.94, 8.49, 33.66], [-5.99, 6.45, 31.67], [-4.54, 9.2, 31.22], [-4.59, 7.15, 29.16], [-1.83, 8.52, 28.55], [-4.94, 9.21, 27.04], [-5.94, 6.49, 26.47], [-4.08, 5.42, 38.96], [-1.24, 4.83, 38.39], [-2.93, 6.0, 36.36], [-0.19, 7.36, 35.84], [-1.5, 4.72, 34.22], [-4.33, 5.28, 33.66], [-0.38, 7.25, 31.67], [-2.94, 6.0, 31.22], [-2.98, 3.98, 29.18], [-0.23, 5.41, 28.69], [-3.04, 5.9, 26.97], [-0.23, 7.26, 26.36]], "relaxed_positions_A": [[-2.0, 6.01, 7.3], [-2.0, 3.73, 7.12], [2.0, 4.29, 7.12], [0.0, 8.01, 8.59], [-0.0, 4.0, 8.59], [-0.02, 6.01, 10.04], [0.01, 2.0, 10.04], [-2.0, 6.01, 11.45], [-2.0, 2.0, 11.45], [-2.0, 4.01, 12.87], [2.0, 4.01, 12.87], [0.0, 0.0, 14.29], [0.0, 4.01, 14.29], [0.0, 6.01, 15.7], [0.0, 2.0, 15.7], [-2.0, 6.01, 17.12], [-2.0, 2.0, 17.12], [-2.0, 4.01, 18.54], [2.0, 4.01, 18.54], [0.0, 0.0, 19.98], [-0.0, 3.97, 19.97], [-0.07, 5.96, 21.39], [0.01, 1.98, 21.43], [2.03, 2.05, 22.88], [1.96, 6.0, 22.8], [-2.49, 3.96, 24.18], [1.91, 4.05, 24.27], [-0.41, 4.89, 25.0], [-6.01, 10.02, 7.3], [-6.01, 7.74, 7.12], [-2.0, 8.3, 7.12], [-4.01, 12.02, 8.59], [-4.01, 8.01, 8.59], [-4.02, 10.02, 10.04], [-3.99, 6.01, 10.04], [-6.01, 10.02, 11.45], [-6.01, 6.01, 11.45], [-6.01, 8.01, 12.87], [-2.0, 8.01, 12.87], [0.0, 8.01, 14.29], [-4.01, 8.01, 14.29], [-4.01, 10.02, 15.7], [-4.01, 6.01, 15.7], [-6.01, 10.02, 17.12], [-6.01, 6.01, 17.12], [-6.01, 8.01, 18.54], [-2.0, 8.01, 18.54], [-0.01, 7.96, 19.95], [-4.01, 7.97, 19.87], [-3.98, 9.94, 21.25], [-4.05, 6.01, 21.28], [-2.15, 5.96, 22.77], [-2.02, 9.9, 22.68], [-6.24, 7.87, 24.08], [-1.78, 8.0, 24.23], [-3.99, 7.91, 25.03], [-10.02, 14.03, 7.3], [-10.02, 11.74, 7.12], [-6.01, 12.31, 7.12], [-8.01, 16.03, 8.59], [-8.01, 12.02, 8.59], [-8.03, 14.02, 10.04], [-8.0, 10.01, 10.04], [2.0, 2.0, 11.45], [-10.02, 10.02, 11.45], [-10.02, 12.02, 12.87], [-6.01, 12.02, 12.87], [-8.01, 8.01, 14.29], [-8.01, 12.02, 14.29], [-8.01, 14.03, 15.7], [-8.01, 10.02, 15.7], [-10.02, 14.03, 17.12], [-10.02, 10.02, 17.12], [-10.02, 12.02, 18.54], [-6.01, 12.02, 18.54], [-8.01, 8.03, 19.96], [-8.0, 12.05, 19.98], [-7.98, 14.05, 21.45], [-7.97, 10.05, 21.4], [-5.88, 9.98, 22.73], [-9.95, 10.02, 22.87], [-9.91, 12.07, 24.35], [-5.64, 11.95, 24.12], [-7.7, 11.13, 25.22], [1.52, 6.32, 39.04], [0.34, 1.73, 38.47], [-1.35, 2.89, 36.44], [1.4, 4.26, 35.92], [0.09, 1.61, 34.3], [1.26, 6.19, 33.74], [1.2, 4.15, 31.75], [-1.35, 2.89, 31.3], [2.62, 4.82, 29.31], [1.34, 2.2, 28.87], [-1.44, 2.76, 27.13], [1.33, 4.16, 26.83], [-8.9, 15.14, 39.04], [-10.07, 10.55, 38.47], [-7.76, 15.72, 36.44], [-9.02, 13.07, 35.92], [-10.33, 10.43, 34.3], [2.86, 2.98, 33.74], [-9.21, 12.97, 31.75], [-7.77, 15.72, 31.3], [-7.86, 13.71, 29.34], [-9.07, 11.03, 28.65], [-7.91, 15.61, 27.16], [-9.31, 13.11, 26.66], [-7.3, 11.93, 39.04], [-4.46, 11.35, 38.47], [-6.16, 12.51, 36.44], [-7.42, 9.87, 35.92], [-4.72, 11.23, 34.3], [-7.56, 11.8, 33.74], [-7.61, 9.76, 31.75], [-6.16, 12.51, 31.3], [-6.25, 10.48, 29.31], [-7.43, 7.84, 28.79], [-6.46, 12.52, 27.25], [-7.86, 8.55, 26.06], [-5.7, 8.72, 39.04], [-2.86, 8.14, 38.47], [-4.55, 9.3, 36.44], [-5.81, 6.66, 35.92], [-3.12, 8.02, 34.3], [-5.95, 8.59, 33.74], [-6.01, 6.55, 31.75], [-4.56, 9.3, 31.3], [-4.62, 7.24, 29.2], [-1.81, 8.62, 28.57], [-4.98, 9.36, 27.08], [-5.79, 6.67, 26.63], [-4.09, 5.52, 39.04], [-1.26, 4.94, 38.47], [-2.95, 6.1, 36.44], [-0.2, 7.46, 35.92], [-1.51, 4.82, 34.3], [-4.35, 5.39, 33.74], [-0.4, 7.36, 31.75], [-2.96, 6.1, 31.3], [-2.99, 4.09, 29.26], [-0.21, 5.52, 28.76], [-3.02, 5.97, 27.02], [-0.21, 7.32, 26.41]], "largest_force_eV_per_A": 0.038}, "notes_on_the_results": {"warnings": ["AlAs's bare levels, and so the dipole, are those of its partly filled plane, and may be far from a real surface's. So may the line-up, where the crystals hardly bond.", "TaSb₂ has few states at its Fermi level, which its faces, strain or doping can therefore move, and it's calculated without spin–orbit coupling.", "The joined cell has rearranged, moving an atom of Ta in TaSb₂ by 1.4 Å, and another search could end elsewhere.", "Alone, the slab of AlAs has rearranged, moving an atom of Al by 1.4 Å. Its bare levels are that slab's, and the work is measured against it."]}, "run_times": ["structure search with the learned potential PET-MAD and D3 (144 atoms): 710 s on 16 vCPUs (AMD EPYC).", "r²SCAN+rVV10 potentials and edges of a bulk crystal in our DFT code (2 atoms): 4 s on 16 vCPUs (AMD EPYC).", "HSE06 band edges of a bulk crystal in our DFT code (2 atoms): 6 s on 16 vCPUs (AMD EPYC).", "r²SCAN+rVV10 relaxation of a slab in our DFT code, 7 runs (60 to 144 atoms): 101 to 2,762 s each on 16 vCPUs (AMD EPYC, Intel Xeon).", "r²SCAN+rVV10 single point of a slab in our DFT code, 3 runs (144 atoms): 366 to 637 s each on 60 vCPUs (AMD EPYC, Intel Xeon).", "r²SCAN+rVV10 single point of a slab in our DFT code, 4 runs (60 to 84 atoms): 150 to 347 s each on 16 vCPUs (Intel Xeon)."]}